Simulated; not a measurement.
{"formula": "Zr2AtCl5", "space_group": "Amm2", "property": "orbital make-up of the electronic states", "method": {"name": "r²SCAN+rVV10, with Löwdin's projections of the states", "program": "our DFT code", "known_error": "In our tests on 61 crystals, our DFT code and VASP agreed within 0.05 eV on a centre and 1 point on a share nine times in ten, but another choice of orbitals often changes a share by 10 to 60% of itself, and typically moves a centre by 0.1 eV, or by 0.3 for an early metal's d and 0.7 for a metal's p."}, "notes": ["Our DFT code projects the states on free atoms' orbitals, made orthogonal by Löwdin's method, and our own script averages over energy, so counts and shares are approximate.", "A shell's centre is the mean energy of the middle 80% of its filled states, over all its element's atoms, and its marks are the means around their 10% and 90% points. Its count includes its share of the bonds, so a formally empty shell has one too.", "Energies are from the valence-band top, and states are counted down to −17 eV. A shell may have gaps between its marks, so its centre is a mean and needn't be a level. Weight in a distant band can pull a mark far out, and the centre too.", "The shares of the highest filled and the lowest empty state are means over any states that are degenerate with them. Those within 0.3 eV can differ, since a flatter band nearby can outweigh that state.", "The rest of the states lies in shells that aren't named, such as most elements' outer s, or in no orbital, as between the atoms. Most metals' empty p shells aren't projected on, so their neighbours' counts and shares take in part of that weight.", "These states are calculated without spin–orbit coupling, which would split At 6p.", "The remaining notes are on the crystal's structure and ground state.", "Nearly all the compounds of At from which the hull is built are copies of like elements' compounds, so a missing competing phase is likelier than usual.", "Spin–orbit coupling, left out unless a result names it, is strong in At. In our r²SCAN tests it raised four astatides' formation energies by 0.2 eV per At atom, lowered KAtF₄'s by as much, and narrowed the astatides' gaps by up to 0.9 eV."], "caution": "The crystal's structure or ground state is in some doubt; see the notes after the results.", "values": {"filled_shells": {"Zr 4d": {"electrons_per_atom": 2.5, "centre_eV": -4.25, "lower_mark_eV": -6.6, "upper_mark_eV": -0.7}, "At 6p": {"electrons_per_atom": 5.1, "centre_eV": -3.42, "lower_mark_eV": -5.2, "upper_mark_eV": -2.7}, "Cl 3p": {"electrons_per_atom": 5.4, "centre_eV": -5.49, "lower_mark_eV": -6.5, "upper_mark_eV": -4.3}}, "shares_within_0.3_eV_of_the_valence_band_top_percent": {"Zr 4d": 81, "Cl 3p": 12, "At 6p": 4, "the rest": 3}, "shares_within_0.3_eV_of_the_conduction_band_bottom_percent": {"Zr 4d": 78, "Cl 3p": 15, "At 6p": 3, "the rest": 5}, "shares_of_the_highest_filled_state_percent": {"Zr 4d": 81, "Cl 3p": 11, "At 6p": 4, "the rest": 3}, "shares_of_the_lowest_empty_state_percent": {"Zr 4d": 74, "Cl 3p": 16, "At 6p": 4, "the rest": 7}}, "structure": {"cell": {"a": 6.124, "b": 11.11, "c": 7.008}, "sites": [["Zr", "4c", 0.2613, 0, 0], ["At", "2a", 0, 0, 0.3601], ["Cl", "2b", 0.5, 0, 0.7016], ["Cl", "4d", 0, 0.1543, 0.8505], ["Cl", "4e", 0.5, 0.167, 0.1298]], "relaxed_in": "r²SCAN+rVV10", "starting_structure": "a guess, made by putting other elements into another crystal's structure, with its cell estimated from like compounds, by learned potentials and a fit to DFT's volumes"}, "ground_state": {"method": "r²SCAN+rVV10", "program": "our DFT code", "energy_above_hull_meV_per_atom": 18, "magnetic_order": "none"}, "notes_on_the_results": {"notes": ["The remaining notes are on the crystal's structure and ground state.", "In r²SCAN+rVV10, a gap as narrow as this crystal's is often half the real one, or less."]}, "run_times": {"this_property": ["Our DFT code, r²SCAN+rVV10 single point with density of states (8 atoms, 5×5×5 k-mesh, 900-point k-mesh for the density of states): 17 s on 16 vCPUs (AMD EPYC)."]}}